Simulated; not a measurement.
{"formula": "BaAl4As2O12", "space_group": "I4/m", "property": "dielectric response", "method": {"name": "r²SCAN perturbation theory, at 0 K", "program": "dft", "known_error": "In our tests against measurements, in r²SCAN, electronic permittivities of main-group and closed-shell compounds were typically 4% too high (65 crystals), and static ones under 20 were 4% off (85, mostly measured at room temperature)."}, "notes": ["The indices and the reflectance, at normal incidence, hold well below the gap and above the vibrations, and the polarisability is by Clausius and Mossotti's relation. A single permittivity is a mean over directions, and the single index and the reflectance follow from the mean electronic permittivity. The principal indices are listed lowest first, and the birefringence is their spread.", "Tensors have x along a and y in the plane of a and b, and a Born tensor is that of the atom at its site's listed position, with a row for each direction of the field. An element's sites are numbered in the structure's order.", "The listed frequencies are harmonic, at Γ and transverse, with each degenerate set given once. Stability away from Γ wasn't calculated.", "The remaining notes are on the crystal's structure and ground state.", "The gap in r²SCAN is typically 20 to 30% too narrow, by our tests."], "structure": {"cell": {"a": 9.646, "c": 8.463}, "sites": [["Ba", "4e", 0, 0, 0.2157], ["Al", "16i", 0.1499, 0.337, 0.1653], ["As", "8h", 0.1672, 0.6505, 0], ["O", "8h", 0.1565, 0.1989, 0], ["O", "8h", 0.1613, 0.4641, 0], ["O", "16i", 0.0429, 0.6681, 0.1625], ["O", "16i", 0.153, 0.2049, 0.3387]], "relaxed_in": "r²SCAN", "starting_structure": "a guess, made by putting other elements into another crystal's structure, and relaxing or resizing it with learned potentials"}, "values": {"static_permittivity": 10.8, "electronic_permittivity": 3.33, "ionic_permittivity": 7.5, "refractive_index": 1.82, "principal_refractive_indices": [1.817, 1.817, 1.841], "birefringence": 0.024, "reflectance_below_the_gap": 0.085, "electronic_polarisability_Å3_per_formula_unit": 20.5, "static_permittivity_tensor": [[10.8, 0, 0], [0, 10.8, 0], [0, 0, 10.9]], "electronic_permittivity_tensor": [[3.3, 0, 0], [0, 3.3, 0], [0, 0, 3.39]], "born_charges_e": [{"site": "Ba", "mean": 2.88, "tensor": [[3.2, -0.06, 0], [0.06, 3.2, 0], [0, 0, 2.24]]}, {"site": "Al", "mean": 2.97, "tensor": [[3.02, -0.3, -0.14], [-0.29, 2.68, -0.2], [0.09, 0.04, 3.21]]}, {"site": "As", "mean": 4.44, "tensor": [[4.07, 0.39, 0], [0.28, 4.42, 0], [0, 0, 4.83]]}, {"site": "O1", "mean": -2.0, "tensor": [[-2.15, 0.17, 0], [0.1, -1.9, 0], [0, 0, -1.95]]}, {"site": "O2", "mean": -1.96, "tensor": [[-1.25, -0.03, 0], [-0.05, -2.74, 0], [0, 0, -1.9]]}, {"site": "O3", "mean": -1.97, "tensor": [[-2.42, 0.05, 0.22], [0.02, -1.39, -0.03], [0.16, -0.03, -2.11]]}, {"site": "O4", "mean": -1.96, "tensor": [[-1.82, 0, -0.13], [0.1, -1.9, -0.34], [-0.09, -0.33, -2.15]]}], "infrared_active_frequencies_cm-1": [70, 113, 218, 239, 290, 295, 332, 353, 364, 400, 421, 442, 453, 468, 473, 525, 529, 540, 557, 617, 629, 662, 686, 687, 768, 792, 803], "permittivity_that_each_adds": [0.67, 1.92, 0.01, 0.0, 0.01, 0.01, 0.05, 0.05, 0.61, 0.27, 0.53, 0.05, 0.07, 0.12, 0.4, 1.32, 0.38, 0.66, 0.09, 0.0, 0.01, 0.06, 0.01, 0.05, 0.0, 0.05, 0.09], "other_optical_frequencies_cm-1": [95, 105, 171, 197, 199, 211, 223, 232, 237, 252, 262, 263, 276, 326, 346, 365, 379, 381, 402, 408, 412, 419, 427, 447, 457, 464, 470, 481, 489, 490, 504, 511, 517, 523, 534, 552, 552, 577, 583, 588, 603, 612, 614, 620, 639, 650, 668, 681, 719, 722, 731, 740, 754, 780, 782, 852], "highest_polar_longitudinal_frequency_cm-1": 869}, "ground_state": {"method": "r²SCAN", "program": "dft", "energy_above_hull_meV_per_atom": 0, "magnetic_order": "none"}, "notes_on_the_results": {"notes": ["Of the 7.50 that the ions add to the mean permittivity, 1.92 comes from the vibration at 113 cm⁻¹ (kinetic energy 74% Ba and 13% O), 1.32 from that at 525 cm⁻¹ (66% O and 32% Al) and 0.67 from that at 70 cm⁻¹ (76% Ba and 10% O). The polar vibrations' mean frequency, weighted by what each adds and taken over inverse squares, is 155 cm⁻¹.", "The lowest optical vibration's kinetic energy is 76% Ba and 10% O, and the highest one's 86% O and 11% Al.", "The structure's symmetry forbids piezoelectricity."]}, "run_times": {"this_property": ["r²SCAN DFPT Γ-point phonons, permittivity and Born charges with their ground state (38 atoms, 3×3×3 k-mesh, further k-points of its own for the field's response): 61 s on 16 vCPUs (AMD EPYC)."]}}